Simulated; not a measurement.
{"material": "P4₂/mnm GeO₂(110) on R3m BaTiO₃(11-20)", "family": "junctions of semiconductors and insulators", "design": {"substrate": "BaTiO3 R3m", "film": "GeO2", "fit": 1}, "method": "One abrupt interface between two stoichiometric slabs in vacuum, at 0 K, with the film strained to the substrate. Indices are on the axes of each space group's standard setting. Each crystal was relaxed beforehand in r²SCAN+rVV10 in VASP. The learned potential PET-MAD ranked its faces and endings, and with D3 chose the arrangement, and but for magnetic metals and some other magnets set the film's thinning and inner displacements and each slab's far face, which DFT holds as they are. r²SCAN+rVV10 in our DFT code (PAW, 480 eV, dipole correction) relaxed up to 6 Å on each side of the interface, and the same atoms of each slab alone, for up to three pairs of endings. The values are those of the pair with the highest work of separation less the cost of its two cuts, which is the potential's less what the bare slabs gain in DFT. Band edges are those of the unstrained bulk crystals in HSE06, plus any spin–orbit shift from r²SCAN in VASP, lined up by the atoms' potentials in each slab's middle, and followed to the interface along any field there.", "check_against_measurements": {"summary": "The valence offsets were compared with published measurements on 103 pairs, whatever face was measured, and the conduction offsets on 40, many of them derived from measured gaps. They were 0.91 and 0.93 eV off (root mean square). Half of the valence offsets were within 0.38 eV, but 19 missed by over 1 eV, and the worst by 3.9 eV. Sorted afterwards, those with a face that is said to be made neutral by a partly filled plane, or with a warning of a field, did no better than predicting no change, and those with a gap of over 6 eV were about 1.2 eV off. The work and the dipole are unchecked. About a fifth of the library was added after this comparison: most of its magnets, ordered alloys and semimetals, every crystal of over 24 atoms, and those with Pr, Nd or a noble gas.", "properties": {"valence offset": {"bar": "missed, with a mean error in a change of 0.92 eV, against a bar of 0.35 and 1.76 for predicting no change", "least_change_taken_as_resolved": "0.95 eV"}, "conduction offset": {"bar": "missed, with a mean error in a change of 0.70 eV, against a bar of 0.35 and 1.42 for predicting no change", "least_change_taken_as_resolved": "0.95 eV"}}}, "warnings": ["Nothing tests how far the two crystals would react in time, or whether this interface could be grown. Other faces, endings or oxygen contents can give very different values."], "caution": "Some of these results are doubtful; see the notes after them.", "substrate": {"formula": "BaTiO3", "space_group": "R3m", "lattice_lengths_A": [5.654, 5.654, 6.944], "face": "(11-20)", "cells_in_the_ending": 1, "outer_planes_before_relaxing": "O, BaTiO at 1.4 Å, O₂ at 2.8 Å (the cut goes through a plane of O₂, and leaves it partly filled, with O)", "on_the_relaxed_bare_face": "each element's outermost atom lies at a depth of 0.0 Å for O, 1.0 Å for Ba and 1.2 Å for Ti", "hse06_gap_eV": 3.67, "r2scan_rvv10_gap_without_spin_orbit_coupling_eV": 2.6, "spin_orbit_coupling_included": true, "bare_ionisation_energy_eV": 7.01, "bare_electron_affinity_eV": 3.35}, "film": {"formula": "GeO2", "space_group": "P4_2/mnm", "lattice_lengths_A": [4.4, 4.4, 2.875], "face": "(110)", "cells_in_the_ending": 1, "outer_planes_before_relaxing": "O, Ge₂O₂ at 1.2 Å, O at 2.4 Å", "on_the_relaxed_bare_face": "each element's outermost atom lies at a depth of 0.0 Å for O and 1.1 Å for Ge", "note": "The lattice lengths are the unstrained crystal's, and the bare levels the strained film's.", "hse06_gap_eV": 3.75, "r2scan_rvv10_gap_without_spin_orbit_coupling_eV": 2.51, "spin_orbit_coupling_included": true, "bare_ionisation_energy_eV": 9.54, "bare_electron_affinity_eV": 5.79}, "fit": "4 cells of GeO₂(110) on 3 of BaTiO₃(11-20), with [001] along [1-102], in 68.0 Å² and 249 atoms; the film is strained by −1.5% and −3.5% in the plane and +0.7% along its normal", "values": {"valence_offset_eV": -0.64, "conduction_offset_eV": -0.56, "work_of_separation_J_per_m2": 0.72, "shortest_distance_across_A": 1.77, "interface_dipole_eV": 1.88, "alignment": "staggered (type II), with the lower conduction edge in GeO₂ and the higher valence edge in BaTiO₃"}, "standard_errors": {}, "definitions": {"valence_offset_eV": "The film's valence edge less the substrate's.", "conduction_offset_eV": "The film's conduction edge less the substrate's.", "work_of_separation_J_per_m2": "The energy to part the interface into two relaxed slabs, with the film still strained.", "shortest_distance_across_A": "The shortest distance between an atom of the substrate and one of the film.", "interface_dipole_eV": "How far joining raises the film's levels against the substrate's, from where a common vacuum level puts them."}, "search": ["the learned potential PET-MAD, with D3's dispersion, relaxed 32 placings, and has a work of separation of 0.75 J/m² for this one", "BaTiO₃ ends, before relaxing and in one cell of its face, in O, BaTiO at 1.4 Å, O₂ at 2.8 Å (the cut goes through a plane of O₂, and leaves it partly filled, with O)", "GeO₂ ends, before relaxing and in one cell of its face, in O, Ge₂O₂ at 1.2 Å, O at 2.4 Å"], "other_endings": [], "bonding": "shortest distance across 1.77 Å (Ge–O, the film's atom first); contacts within 1.17 times their covalent radii and 0.7 Å of both atoms' shortest: Ge–O 1.5 per nm² at 1.77 Å, O–Ba 5.9 per nm² at 2.73–2.95 Å", "structure": {"cell_A": [[0.015, 5.664, 0.0], [-12.005, 0.0, 0.0], [0.0, 0.0, 53.76]], "symbols": "O Ba Ti O O O Ba Ti O O O Ba Ti O O O Ba Ti O O O Ba Ti O O O Ba Ti O O O Ba Ti O O O Ba Ti O O O Ba Ti O O O Ba Ti O O O Ba Ti O O O Ba Ti O O O Ba Ti O O O Ba Ti O O O Ba Ti O O O Ba Ti O O O Ba Ti O O O Ba Ti O O O Ba Ti O O O Ba Ti O O O Ba Ti O O O Ge Ge O O O O Ge Ge O O O O Ge Ge O O O O Ge Ge O O O O Ge Ge O O O O Ge Ge O O O O Ge Ge O O O O Ge Ge O O O O Ge Ge O O O O Ge Ge O O O O Ge Ge O O O O Ge Ge O O O O Ge Ge O O O O Ge Ge O O O O Ge Ge O O O O Ge Ge O O O O Ge Ge O O O O Ge Ge O O O O Ge Ge O O O O Ge Ge O O O O Ge Ge O O O O Ge Ge O O O O Ge Ge O O O O Ge Ge O O O", "substrate_atoms": 105, "positions_from_the_learned_potential_A": [[-6.03, 4.23, 7.31], [-4.01, 5.64, 8.34], [-6.0, 3.03, 8.57], [-4.04, 2.67, 8.49], [-6.03, 4.16, 9.98], [-6.05, 1.24, 9.83], [-4.0, 2.82, 11.34], [-5.95, 0.08, 11.29], [-4.06, 5.61, 11.29], [-6.04, 1.34, 12.71], [-6.03, 4.17, 12.74], [-3.99, 5.66, 14.14], [-5.96, 2.89, 14.14], [-4.06, 2.77, 14.14], [-6.03, 4.17, 15.53], [-6.04, 1.34, 15.57], [-4.0, 2.83, 16.96], [-5.96, 0.05, 16.96], [-4.05, 5.6, 16.96], [-6.04, 1.34, 18.36], [-6.03, 4.17, 18.4], [-3.99, 5.66, 19.79], [-5.96, 2.89, 19.79], [-4.06, 2.77, 19.79], [-6.03, 4.17, 21.12], [-6.01, 1.35, 21.24], [-3.98, 2.83, 22.61], [-5.88, 0.07, 22.66], [-4.01, 5.59, 22.6], [-5.95, 1.21, 24.09], [-6.01, 4.1, 23.8], [-4.08, 5.61, 26.06], [-6.01, 3.02, 25.27], [-4.04, 2.77, 25.48], [-6.27, 4.29, 26.39], [-2.03, 4.23, 7.31], [-0.0, 5.64, 8.34], [-2.0, 3.03, 8.57], [-0.04, 2.67, 8.49], [-2.03, 4.16, 9.98], [-2.04, 1.24, 9.83], [0.0, 2.82, 11.34], [-1.94, 0.08, 11.29], [-0.06, 5.61, 11.29], [-2.04, 1.34, 12.71], [-2.03, 4.17, 12.74], [0.01, 5.66, 14.14], [-1.95, 2.89, 14.14], [-0.06, 2.77, 14.14], [-2.03, 4.17, 15.53], [-2.04, 1.34, 15.57], [0.0, 2.83, 16.96], [-1.96, 0.05, 16.96], [-0.05, 5.6, 16.96], [-2.04, 1.34, 18.36], [-2.03, 4.17, 18.4], [0.01, 5.66, 19.79], [-1.95, 2.89, 19.79], [-0.06, 2.77, 19.79], [-2.03, 4.13, 21.19], [-2.04, 1.34, 21.29], [-0.01, 2.83, 22.6], [-1.95, 0.12, 22.71], [-0.12, 5.59, 22.63], [-2.05, 1.37, 24.18], [-2.04, 4.26, 24.2], [-11.95, 5.61, 26.02], [-1.99, 2.95, 25.38], [-0.09, 2.77, 25.48], [-2.04, 3.98, 27.11], [-10.03, 4.23, 7.31], [-8.01, 5.64, 8.34], [-10.0, 3.03, 8.57], [-8.04, 2.67, 8.49], [-10.03, 4.16, 9.98], [-10.05, 1.24, 9.83], [-8.0, 2.82, 11.34], [-9.95, 0.08, 11.29], [-8.06, 5.61, 11.29], [-10.04, 1.34, 12.71], [-10.04, 4.17, 12.74], [-7.99, 5.66, 14.14], [-9.96, 2.89, 14.14], [-8.06, 2.77, 14.14], [-10.04, 4.17, 15.53], [-10.04, 1.34, 15.57], [-8.0, 2.83, 16.96], [-9.97, 0.05, 16.96], [-8.06, 5.6, 16.96], [-10.04, 1.34, 18.36], [-10.04, 4.17, 18.4], [-7.99, 5.66, 19.79], [-9.96, 2.89, 19.79], [-8.06, 2.77, 19.79], [-10.05, 4.18, 21.12], [-10.08, 1.36, 21.24], [-7.99, 2.82, 22.52], [-9.97, 0.07, 22.66], [-8.09, 5.65, 22.64], [-10.16, 1.2, 24.11], [-10.04, 4.08, 23.8], [-8.02, 0.08, 25.46], [-9.94, 3.02, 25.27], [-8.04, 2.63, 25.25], [-9.78, 4.31, 26.38], [-8.04, 3.99, 46.45], [-5.03, 3.99, 45.0], [-8.03, 5.41, 45.36], [-6.15, 5.41, 45.32], [-3.91, 5.41, 45.32], [-8.03, 3.99, 43.98], [-5.03, 3.99, 43.22], [-8.03, 3.99, 42.1], [-5.03, 5.41, 41.97], [-3.21, 5.41, 42.03], [-6.85, 5.41, 42.03], [-5.03, 3.99, 40.8], [-8.04, 3.99, 40.12], [-5.03, 3.99, 38.9], [-8.03, 5.41, 38.9], [-6.2, 5.4, 38.9], [-3.86, 5.41, 38.89], [-8.03, 3.99, 37.67], [-5.03, 3.99, 36.99], [-8.03, 3.99, 35.77], [-5.03, 5.41, 35.77], [-3.2, 5.4, 35.77], [-6.86, 5.41, 35.76], [-5.03, 3.99, 34.54], [-8.04, 3.99, 33.86], [-5.03, 3.99, 32.6], [-8.03, 5.41, 32.7], [-6.22, 5.41, 32.61], [-3.87, 5.41, 32.62], [-8.04, 3.99, 31.43], [-5.07, 3.98, 30.71], [-8.03, 3.99, 29.65], [-5.01, 5.4, 29.43], [-3.15, 5.45, 29.27], [-6.9, 5.4, 29.31], [-4.88, 4.01, 28.3], [-2.03, 3.99, 46.45], [-11.04, 3.99, 45.0], [-2.03, 5.41, 45.36], [-0.15, 5.41, 45.32], [-9.91, 5.41, 45.32], [-2.03, 3.99, 43.98], [-11.04, 3.99, 43.22], [-2.03, 3.99, 42.1], [-11.03, 5.41, 41.97], [-9.21, 5.41, 42.03], [-0.85, 5.41, 42.03], [-11.04, 3.99, 40.8], [-2.03, 3.99, 40.12], [-11.04, 3.99, 38.9], [-2.03, 5.41, 38.9], [-0.2, 5.4, 38.9], [-9.86, 5.41, 38.89], [-2.03, 3.99, 37.67], [-11.04, 3.99, 36.99], [-2.03, 3.99, 35.77], [-11.03, 5.41, 35.77], [-9.2, 5.4, 35.77], [-0.86, 5.41, 35.76], [-11.04, 3.99, 34.54], [-2.03, 3.99, 33.86], [-11.04, 3.99, 32.59], [-2.03, 5.36, 32.65], [-0.19, 5.42, 32.62], [-9.84, 5.41, 32.62], [-2.03, 3.99, 31.41], [-10.99, 3.99, 30.7], [-2.03, 3.97, 28.91], [-11.05, 5.4, 29.42], [-9.16, 5.41, 29.3], [-0.91, 5.45, 29.27], [-11.19, 4.01, 28.29], [-8.04, 1.16, 46.45], [-5.04, 1.16, 45.0], [-8.04, 2.58, 45.36], [-6.16, 2.58, 45.32], [-3.92, 2.58, 45.32], [-8.04, 1.16, 43.98], [-5.04, 1.16, 43.22], [-8.04, 1.16, 42.1], [-5.04, 2.57, 41.97], [-3.22, 2.58, 42.03], [-6.86, 2.57, 42.03], [-5.04, 1.16, 40.8], [-8.04, 1.16, 40.12], [-5.04, 1.16, 38.9], [-8.04, 2.58, 38.9], [-6.21, 2.57, 38.9], [-3.87, 2.58, 38.89], [-8.04, 1.16, 37.67], [-5.04, 1.16, 36.99], [-8.04, 1.16, 35.77], [-5.04, 2.58, 35.77], [-3.21, 2.57, 35.77], [-6.87, 2.58, 35.76], [-5.04, 1.16, 34.54], [-8.04, 1.16, 33.86], [-5.04, 1.16, 32.63], [-8.04, 2.58, 32.7], [-6.23, 2.57, 32.62], [-3.88, 2.56, 32.63], [-8.05, 1.16, 31.42], [-5.04, 1.16, 30.68], [-8.04, 1.16, 29.65], [-5.01, 2.57, 29.35], [-3.16, 2.52, 29.3], [-6.91, 2.58, 29.3], [-5.1, 1.14, 28.2], [-2.04, 1.16, 46.45], [-11.04, 1.16, 45.0], [-2.04, 2.58, 45.36], [-0.15, 2.58, 45.32], [-9.92, 2.58, 45.32], [-2.04, 1.16, 43.98], [-11.04, 1.16, 43.22], [-2.04, 1.16, 42.1], [-11.04, 2.57, 41.97], [-9.22, 2.58, 42.03], [-0.85, 2.57, 42.03], [-11.04, 1.16, 40.8], [-2.04, 1.16, 40.12], [-11.04, 1.16, 38.9], [-2.04, 2.58, 38.9], [-0.21, 2.57, 38.9], [-9.87, 2.58, 38.89], [-2.04, 1.16, 37.67], [-11.04, 1.16, 36.99], [-2.04, 1.16, 35.77], [-11.04, 2.58, 35.77], [-9.21, 2.57, 35.77], [-0.87, 2.58, 35.76], [-11.04, 1.16, 34.54], [-2.04, 1.16, 33.86], [-11.05, 1.16, 32.62], [-2.04, 2.62, 32.64], [-0.2, 2.57, 32.62], [-9.85, 2.57, 32.62], [-2.04, 1.15, 31.46], [-11.03, 1.16, 30.67], [-2.04, 1.15, 29.72], [-11.07, 2.57, 29.34], [-9.17, 2.58, 29.29], [-0.91, 2.53, 29.31], [-10.99, 1.14, 28.19]], "relaxed_positions_A": [[-6.03, 4.23, 7.31], [-4.01, 5.64, 8.34], [-6.0, 3.03, 8.57], [-4.04, 2.67, 8.49], [-6.03, 4.16, 9.98], [-6.05, 1.24, 9.83], [-4.0, 2.82, 11.34], [-5.95, 0.08, 11.29], [-4.06, 5.61, 11.29], [-6.04, 1.34, 12.71], [-6.03, 4.17, 12.74], [-3.99, 5.66, 14.14], [-5.96, 2.89, 14.14], [-4.06, 2.77, 14.14], [-6.03, 4.17, 15.53], [-6.04, 1.34, 15.57], [-4.0, 2.83, 16.96], [-5.96, 0.05, 16.96], [-4.05, 5.6, 16.96], [-6.04, 1.34, 18.36], [-6.03, 4.17, 18.4], [-3.99, 5.66, 19.79], [-5.96, 2.89, 19.79], [-4.06, 2.77, 19.79], [-6.02, 4.17, 21.14], [-6.01, 1.34, 21.25], [-3.99, 2.81, 22.62], [-5.89, 0.05, 22.65], [-4.01, 5.58, 22.62], [-5.95, 1.19, 24.1], [-6.02, 4.09, 23.82], [-4.08, 5.59, 25.96], [-6.01, 2.99, 25.28], [-4.04, 2.75, 25.48], [-6.28, 4.25, 26.41], [-2.03, 4.23, 7.31], [-0.0, 5.64, 8.34], [-2.0, 3.03, 8.57], [-0.04, 2.67, 8.49], [-2.03, 4.16, 9.98], [-2.04, 1.24, 9.83], [0.0, 2.82, 11.34], [-1.94, 0.08, 11.29], [-0.06, 5.61, 11.29], [-2.04, 1.34, 12.71], [-2.03, 4.17, 12.74], [0.01, 5.66, 14.14], [-1.95, 2.89, 14.14], [-0.06, 2.77, 14.14], [-2.03, 4.17, 15.53], [-2.04, 1.34, 15.57], [0.0, 2.83, 16.96], [-1.96, 0.05, 16.96], [-0.05, 5.6, 16.96], [-2.04, 1.34, 18.36], [-2.03, 4.17, 18.4], [0.01, 5.66, 19.79], [-1.95, 2.89, 19.79], [-0.06, 2.77, 19.79], [-2.03, 4.15, 21.22], [-2.04, 1.34, 21.3], [-0.01, 2.8, 22.61], [-1.96, 0.07, 22.66], [-0.12, 5.58, 22.64], [-2.05, 1.35, 24.2], [-2.04, 4.24, 24.19], [-11.94, 5.59, 25.93], [-1.99, 2.91, 25.36], [-0.09, 2.75, 25.49], [-2.04, 3.99, 27.11], [-10.03, 4.23, 7.31], [-8.01, 5.64, 8.34], [-10.0, 3.03, 8.57], [-8.04, 2.67, 8.49], [-10.03, 4.16, 9.98], [-10.05, 1.24, 9.83], [-8.0, 2.82, 11.34], [-9.95, 0.08, 11.29], [-8.06, 5.61, 11.29], [-10.04, 1.34, 12.71], [-10.04, 4.17, 12.74], [-7.99, 5.66, 14.14], [-9.96, 2.89, 14.14], [-8.06, 2.77, 14.14], [-10.04, 4.17, 15.53], [-10.04, 1.34, 15.57], [-8.0, 2.83, 16.96], [-9.97, 0.05, 16.96], [-8.06, 5.6, 16.96], [-10.04, 1.34, 18.36], [-10.04, 4.17, 18.4], [-7.99, 5.66, 19.79], [-9.96, 2.89, 19.79], [-8.06, 2.77, 19.79], [-10.05, 4.18, 21.13], [-10.08, 1.35, 21.25], [-7.99, 2.8, 22.53], [-9.97, 0.05, 22.64], [-8.08, 5.63, 22.63], [-10.16, 1.17, 24.11], [-10.04, 4.06, 23.82], [-8.02, 0.03, 25.41], [-9.95, 2.99, 25.28], [-8.04, 2.59, 25.26], [-9.78, 4.28, 26.4], [-8.04, 3.99, 46.47], [-5.03, 3.99, 45.02], [-8.03, 5.4, 45.38], [-6.15, 5.4, 45.34], [-3.91, 5.4, 45.34], [-8.03, 3.99, 43.99], [-5.03, 3.99, 43.24], [-8.03, 3.99, 42.12], [-5.03, 5.4, 41.98], [-3.21, 5.4, 42.05], [-6.85, 5.4, 42.05], [-5.03, 3.99, 40.82], [-8.04, 3.99, 40.14], [-5.03, 3.99, 38.92], [-8.03, 5.4, 38.92], [-6.2, 5.4, 38.92], [-3.86, 5.41, 38.91], [-8.03, 3.99, 37.69], [-5.03, 3.99, 37.01], [-8.03, 3.99, 35.78], [-5.03, 5.4, 35.78], [-3.2, 5.4, 35.78], [-6.86, 5.41, 35.78], [-5.03, 3.99, 34.56], [-8.04, 3.99, 33.88], [-5.02, 3.99, 32.59], [-8.03, 5.4, 32.71], [-6.22, 5.41, 32.64], [-3.87, 5.41, 32.64], [-8.03, 3.98, 31.44], [-5.08, 3.98, 30.72], [-8.03, 3.98, 29.66], [-5.01, 5.4, 29.41], [-3.15, 5.44, 29.31], [-6.9, 5.4, 29.34], [-4.87, 4.01, 28.3], [-2.03, 3.99, 46.47], [-11.03, 3.99, 45.02], [-2.03, 5.4, 45.38], [-0.15, 5.4, 45.34], [-9.91, 5.4, 45.34], [-2.03, 3.99, 43.99], [-11.04, 3.99, 43.24], [-2.03, 3.99, 42.12], [-11.03, 5.4, 41.98], [-9.21, 5.4, 42.05], [-0.84, 5.4, 42.05], [-11.03, 3.99, 40.82], [-2.03, 3.99, 40.14], [-11.04, 3.99, 38.92], [-2.03, 5.4, 38.92], [-0.2, 5.4, 38.92], [-9.86, 5.41, 38.91], [-2.03, 3.99, 37.69], [-11.04, 3.99, 37.01], [-2.03, 3.99, 35.78], [-11.03, 5.4, 35.78], [-9.2, 5.4, 35.78], [-0.86, 5.41, 35.78], [-11.03, 3.99, 34.56], [-2.03, 3.99, 33.88], [-11.04, 3.98, 32.59], [-2.03, 5.36, 32.66], [-0.19, 5.41, 32.64], [-9.84, 5.4, 32.64], [-2.04, 3.99, 31.44], [-10.98, 3.98, 30.72], [-2.03, 3.97, 28.88], [-11.05, 5.4, 29.4], [-9.16, 5.4, 29.34], [-0.9, 5.44, 29.3], [-11.19, 4.01, 28.29], [-8.04, 1.16, 46.47], [-5.04, 1.15, 45.02], [-8.04, 2.57, 45.38], [-6.16, 2.57, 45.34], [-3.92, 2.57, 45.34], [-8.04, 1.15, 43.99], [-5.04, 1.15, 43.24], [-8.04, 1.15, 42.12], [-5.04, 2.57, 41.98], [-3.22, 2.57, 42.05], [-6.85, 2.57, 42.05], [-5.04, 1.15, 40.82], [-8.04, 1.15, 40.14], [-5.04, 1.15, 38.92], [-8.04, 2.57, 38.92], [-6.21, 2.57, 38.92], [-3.87, 2.57, 38.91], [-8.04, 1.15, 37.69], [-5.04, 1.15, 37.01], [-8.04, 1.15, 35.78], [-5.04, 2.57, 35.78], [-3.21, 2.57, 35.78], [-6.87, 2.57, 35.78], [-5.04, 1.15, 34.56], [-8.04, 1.15, 33.88], [-5.04, 1.16, 32.62], [-8.04, 2.57, 32.71], [-6.23, 2.57, 32.64], [-3.87, 2.56, 32.64], [-8.04, 1.16, 31.44], [-5.05, 1.16, 30.69], [-8.04, 1.16, 29.67], [-5.0, 2.56, 29.34], [-3.15, 2.53, 29.33], [-6.9, 2.57, 29.33], [-5.09, 1.14, 28.19], [-2.04, 1.16, 46.47], [-11.04, 1.15, 45.02], [-2.03, 2.57, 45.38], [-0.15, 2.57, 45.34], [-9.92, 2.57, 45.34], [-2.04, 1.15, 43.99], [-11.04, 1.15, 43.24], [-2.04, 1.15, 42.12], [-11.04, 2.57, 41.98], [-9.22, 2.57, 42.05], [-0.85, 2.57, 42.05], [-11.04, 1.15, 40.82], [-2.04, 1.15, 40.14], [-11.04, 1.15, 38.92], [-2.04, 2.57, 38.92], [-0.21, 2.57, 38.92], [-9.87, 2.57, 38.91], [-2.04, 1.15, 37.69], [-11.04, 1.15, 37.01], [-2.04, 1.15, 35.78], [-11.04, 2.57, 35.78], [-9.21, 2.57, 35.78], [-0.86, 2.57, 35.78], [-11.04, 1.15, 34.56], [-2.04, 1.15, 33.88], [-11.04, 1.15, 32.62], [-2.04, 2.61, 32.66], [-0.2, 2.56, 32.65], [-9.85, 2.56, 32.64], [-2.04, 1.15, 31.48], [-11.04, 1.16, 30.68], [-2.04, 1.15, 29.74], [-11.08, 2.57, 29.33], [-9.18, 2.58, 29.33], [-0.92, 2.53, 29.33], [-11.0, 1.14, 28.19]], "largest_force_eV_per_A": 0.228}, "notes_on_the_results": {"warnings": ["BaTiO₃'s bare levels, and so the dipole, are those of its partly filled plane, and may be far from a real surface's. So may the line-up, where the crystals hardly bond."]}, "run_times": ["structure search with the learned potential PET-MAD and D3 (249 atoms): 1,074 s on 16 vCPUs (AMD EPYC).", "r²SCAN+rVV10 potentials and edges of a bulk crystal in our DFT code, 2 runs (5 to 6 atoms): 4 to 8 s each on 16 vCPUs (AMD EPYC, Intel Xeon).", "HSE06 band edges of a bulk crystal in our DFT code, 2 runs (5 to 6 atoms): 5 to 6 s each on 16 vCPUs (AMD EPYC).", "r²SCAN+rVV10 relaxation of a slab in our DFT code, 3 runs (105 to 249 atoms): 72 to 1,656 s each on 16 vCPUs (AMD EPYC).", "r²SCAN+rVV10 single point of a slab in our DFT code, 3 runs (105 to 249 atoms): 40 to 253 s each on 16 vCPUs (AMD EPYC)."]}